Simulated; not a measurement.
{"series": "Adsorption of SiHCl3 on bixbyite Y₂O₃(111)", "what_changes": "how the surface is ended", "about": "These values are gathered from the members' own records, and the series may have further members that aren't given here. A pair of members is compared in the methods that have both. The methods disagree on it if two put it in opposite orders, each by more than any stated margin, and it's otherwise too close to tell if one is within that margin. Signs are counted likewise. A percentage is null where the mean size is within the margin. Agreement between methods doesn't show that they're right.", "quantities": [{"quantity": "adsorption energy, in eV", "methods_and_checks": ["Plane-wave PAW DFT, with one adsorbate in a periodic slab's cell. A learned potential proposed the poses, r²SCAN+rVV10 relaxed the best, and the other functionals took its lowest structure, which they relaxed again on metals and left as it was elsewhere, so another form may be lower in them. Each value is for the lowest structure found in which the adsorbate stays whole, counted from the clean slab and the free adsorbate, and is negative for binding. A member that reacted in every start, or in effect in its lowest structure, is missing. Reactions weren't searched for and no barrier was calculated, so a member with no remark on a lower product may be only metastable too. Members can also differ in their cell, as each one's coverage shows, and unlike surfaces in their slab's thickness and in how fully they're ended."], "members": [{"member": "bare bixbyite Y₂O₃(111)", "note": "0.5 per nm²; Si bonded to the surface's O at 1.66 Å; the search also met a lower product of a reaction, at -4.02 eV in r²SCAN+rVV10; its class is unchecked against measurements", "r²SCAN+rVV10": -1.83, "rev-vdW-DF2": -1.51, "RPBE-D3": -1.3, "HSE06-D3": -2.12, "ωB97M-V": -1.83}, {"member": "fluorinated bixbyite Y₂O₃(111), with 3.1 bridging F per nm²", "note": "0.5 per nm²; Si bonded to the surface's O at 1.64 Å; the search also met a lower product of a reaction, at -3.20 eV in r²SCAN+rVV10; its class is unchecked against measurements", "r²SCAN+rVV10": -2.0, "rev-vdW-DF2": -1.63, "RPBE-D3": -1.25, "HSE06-D3": -2.2, "ωB97M-V": -2.04}, {"member": "hydroxylated bixbyite Y₂O₃(111), with 3.1 bridging OH per nm²", "note": "0.5 per nm²; Si bonded to the surface's O at 1.63 Å, hydrogen-bonded; the search also met a lower product of a reaction, at -3.52 eV in r²SCAN+rVV10; its class is unchecked against measurements", "r²SCAN+rVV10": -2.23, "rev-vdW-DF2": -1.88, "RPBE-D3": -1.59, "HSE06-D3": -2.48, "ωB97M-V": -2.26}], "agreement": {"margin": 0.05, "all methods": {"on_each_member's_sign": {"agree": 3, "disagree": 0}, "on_each_pair's_order": {"agree": 2, "disagree": 0, "too_close_to_tell": 1}}, "rev-vdW-DF2 against r²SCAN+rVV10": {"on_each_member's_sign": {"agree": 3, "disagree": 0}, "on_each_pair's_order": {"agree": 3, "disagree": 0}, "mean_difference": 0.347, "mean_absolute_difference_as_percent_of_the_mean_size": 17.2, "mean_absolute_difference_in_changes_between_members_as_percent_of_their_mean_size": 12.5}, "RPBE-D3 against r²SCAN+rVV10": {"on_each_member's_sign": {"agree": 3, "disagree": 0}, "on_each_pair's_order": {"agree": 2, "disagree": 0, "too_close_to_tell": 1}, "mean_difference": 0.64, "mean_absolute_difference_as_percent_of_the_mean_size": 31.7, "mean_absolute_difference_in_changes_between_members_as_percent_of_their_mean_size": 55.0}, "HSE06-D3 against r²SCAN+rVV10": {"on_each_member's_sign": {"agree": 3, "disagree": 0}, "on_each_pair's_order": {"agree": 3, "disagree": 0}, "mean_difference": -0.247, "mean_absolute_difference_as_percent_of_the_mean_size": 12.2, "mean_absolute_difference_in_changes_between_members_as_percent_of_their_mean_size": 22.5}, "ωB97M-V against r²SCAN+rVV10": {"on_each_member's_sign": {"agree": 3, "disagree": 0}, "on_each_pair's_order": {"agree": 3, "disagree": 0}, "mean_difference": -0.0233, "mean_absolute_difference_as_percent_of_the_mean_size": 1.2, "mean_absolute_difference_in_changes_between_members_as_percent_of_their_mean_size": 10.0}}}]}